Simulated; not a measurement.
{"property": "nucleation of a metal on a surface: a small cluster, flat against heaped", "metal": "W", "atoms": 3, "substrate": "a free monolayer of MoS₂, with one top S in 16 missing", "series": ["W clusters on a free monolayer of MoS₂, with one top S in 16 missing, by the number of atoms", "Clusters of 3 atoms on a free monolayer of MoS₂, with one top S in 16 missing, by the metal", "Clusters of 3 W atoms, by the substrate"], "slab": "The sheet has the bulk crystal's lattice, and one atom is held so that it can't drift. Its cell has 47 atoms.", "method": "Plane-wave PAW DFT, with a dipole correction, a 2×2 k-mesh and 0.03 eV of Gaussian smearing, from which the energies are extrapolated to none. r²SCAN+rVV10 (cutoff 450 eV) chose the structures. PBEsol (420 eV) and rev-vdW-DF2 (420 eV) relaxed those again wherever they give a value, with no wider search. All are on r²SCAN+rVV10's lattice. In the DFT code each final energy had a search for lower electronic states with collinear spins, which doesn't try every magnetic order. There is no spin–orbit, zero-point or thermal term, and no vibrations were calculated. The free atom is in each method's lowest state, which needn't be the real atom's.", "search": "The learned potentials PET-MAD-S v1.6.0 and PET-OMat-S v1.0.0 (with D3) and a third one relaxed 370 random, grown and altered starts, and any that split or came within 4.3 Å of its periodic image was dropped. r²SCAN+rVV10 at 450 eV on a 1×1 k-mesh shifted off Γ began to relax 16 of their low structures, and went on with 6, of which 4 had the full settings. A potential also chose some of the relaxations' steps, but every structure here ends on DFT's own forces (at most 0.06 eV/Å, or 0.08 in the other relaxed methods).", "definitions": "A cluster is heaped if an atom sits on top of others, or stands over 1.2 Å above one and clearly further from the slab, so an upright one counts. Any other is called flat, and can be tilted, puckered or even three-dimensional. Either may be a saddle. One under which a bond of the slab has parted counts apart, as reacted. Reactions, alloying and defects weren't searched for. But for their difference, the energies are of the lower of flat and heaped, and a positive binding is a gain.", "known_errors": "This method missed our own marks against measurements. In r²SCAN+rVV10, dimers' binding on metals had a median error of 47% (0.09 eV; always guessing the measured median gives 34%), too strong in 6 of 14, with the right sign in 10 of 11 changes over 0.1 eV. Lone atoms' binding, nearly all on metals, had a median error of 26% (0.53 eV; always guessing the measured median gives 15%), too strong in 21 of 26, with the right sign in 48 of 62 changes over 0.1 eV. Whether the flat cluster of six is the lower gave the observed wetting in 50 of 59 pairs, and wrongly said 'wets' in 9 and 'does not wet' in 0, while guessing that metals alone are wetted gets 50. No nitride, silica or passivated face was among these. A search of twice the effort from another seed, on 25 random pairs of this sort, ended over 0.1 eV lower for 8 of 129 structures and as much higher for 1 (by at most 1.2 eV, or 11% of that one's binding against free atoms). It found 6 forms that the first hadn't, and missed 3. With a denser mesh (and a metal one layer thicker) or a wider sheet, the binding per atom of 12 clusters of four against free atoms moved by at most 0.09 eV (2%). Heaped less flat moved by at most 0.11 eV (10% of its mean size), but for one case whose new search missed the lowest heap, by 2.0 eV.", "doubts": ["The lone adatom sits in the cell's one vacancy, so a binding against lone adatoms or smaller clusters sets one cluster on one vacancy against parts that each have their own. It's far weaker than the binding of an atom that arrives over the perfect sheet, and a negative value doesn't mean that the atoms repel.", "Some of these results are doubtful; see the notes after them."], "note": "Its flat form's atoms differ in height by 1.2 Å, so that form isn't a level layer.", "energies_eV": {"heaped less flat, for the whole cluster (positive if flat is lower)": {"r²SCAN+rVV10": 0.85, "PBEsol": 0.77, "rev-vdW-DF2": 0.58}, "binding per atom, against lone adatoms": {"r²SCAN+rVV10": 0.36, "PBEsol": 0.52, "rev-vdW-DF2": 0.5}, "binding of the last atom, against a lone adatom": {"r²SCAN+rVV10": 0.68, "PBEsol": 0.87, "rev-vdW-DF2": 0.85}, "energy per atom over the bulk metal": {"r²SCAN+rVV10": 3.3, "PBEsol": 3.15, "rev-vdW-DF2": 3.08}, "binding per atom, against free atoms": {"r²SCAN+rVV10": 5.05, "PBEsol": 6.0, "rev-vdW-DF2": 5.65}}, "agreement_on_the_sign": {"heaped less flat, for the whole cluster (positive if flat is lower)": "all 3 methods agree", "binding per atom, against lone adatoms": "all 3 methods agree"}, "reacted_over_the_lowest_intact_in_r²SCAN+rVV10_eV": -2.67, "structures_in_r²SCAN+rVV10": {"surface_cell_ang": [[12.69, 0.0], [-6.35, 10.99]], "flat": {"shape": "planar", "raised_atoms": 0, "distances_between_neighbours_ang": [2.36, 2.4, 2.4], "each_atom's_nearest_in_the_slab_ang": ["S 2.34", "Mo 2.61, S 2.61, S 2.61, Mo 2.89, Mo 2.89", "S 2.34"], "heights_over_the_clean_slab's_highest_atom_but_H_ang": [1.51, 0.32, 1.51], "largest_move_of_a_slab_atom_but_H_ang": 0.34, "bader_charge_e": 1.26, "atoms'_Hirshfeld_moments_muB": [0.7, 0.0, 0.7], "moment_of_the_cell_muB": 2.0, "highest_filled_and_lowest_empty_level_on_the_mesh_from_the_vacuum_eV": [-4.53, -4.18], "binding_within_the_cluster_lifted_off_and_frozen_eV": 7.71, "binding_of_that_frozen_cluster_to_the_slab_eV": 7.46, "distance_to_its_periodic_image_ang": 10.3, "atoms_from_its_middle_ang": ["W 1.09 0.73 0.40", "W -0.99 0.57 -0.79", "W -0.09 -1.31 0.40"], "nearest_slab_atoms_ang": ["S 2.78 0.22 -1.13", "S 1.20 -2.52 -1.13", "Mo -2.13 1.23 -3.05", "S -2.00 2.93 -1.28", "S -3.54 0.27 -1.28", "S -2.01 -2.46 -1.15", "S 1.13 2.97 -1.15", "Mo 1.10 1.15 -2.70", "Mo -0.44 -1.53 -2.70"]}, "heaped": {"shape": "planar", "raised_atoms": 1, "distances_between_neighbours_ang": [2.21, 2.4, 2.46], "each_atom's_nearest_in_the_slab_ang": ["S 2.59, S 2.59, Mo 2.67, Mo 2.96, Mo 2.96", "S 2.41, S 2.41", "S 4.25"], "heights_over_the_clean_slab's_highest_atom_but_H_ang": [0.46, 1.34, 2.84], "largest_move_of_a_slab_atom_but_H_ang": 0.28, "bader_charge_e": 1.05, "atoms'_Hirshfeld_moments_muB": [-0.4, -0.1, 0.6], "moment_of_the_cell_muB": 0.0, "highest_filled_and_lowest_empty_level_on_the_mesh_from_the_vacuum_eV": [-4.65, -4.0], "binding_within_the_cluster_lifted_off_and_frozen_eV": 7.78, "binding_of_that_frozen_cluster_to_the_slab_eV": 6.54, "distance_to_its_periodic_image_ang": 10.8, "atoms_from_its_middle_ang": ["W -0.82 0.48 -1.09", "W 1.11 -0.64 -0.21", "W -0.29 0.17 1.30"], "nearest_slab_atoms_ang": ["S 2.92 0.22 -1.55", "S 1.27 -2.64 -1.55", "S -1.79 2.80 -1.67", "S -3.32 0.15 -1.67", "Mo -1.95 1.13 -3.42", "Mo 1.26 1.08 -3.10", "Mo -0.31 -1.63 -3.10", "S -1.88 -2.56 -1.58", "S 1.28 2.91 -1.58"]}, "reacted": {"shape": "planar", "distances_between_neighbours_ang": [2.53, 2.53, 2.72], "each_atom's_nearest_in_the_slab_ang": ["S 2.36, S 2.45, Mo 2.61, S 2.66", "S 2.27, S 2.27, S 2.30", "S 2.36, S 2.42, Mo 2.63, S 2.66"], "heights_over_the_clean_slab's_highest_atom_but_H_ang": [0.69, 1.82, 0.67], "slab_bonds_parted": {"Mo–S": 6}, "largest_move_of_a_slab_atom_but_H_ang": 2.84, "bader_charge_e": 2.55, "atoms'_Hirshfeld_moments_muB": [0.0, 0.0, 0.0], "moment_of_the_cell_muB": 0.0, "highest_filled_and_lowest_empty_level_on_the_mesh_from_the_vacuum_eV": [-5.35, -4.74], "distance_to_its_periodic_image_ang": 10.0, "atoms_from_its_middle_ang": ["W 1.36 -0.61 -0.37", "W 0.00 1.21 0.76", "W -1.36 -0.60 -0.39"], "nearest_slab_atoms_ang": ["S 1.89 0.37 1.71", "S -1.89 0.36 1.70", "S 0.04 2.85 -0.85", "S -0.02 -2.56 -0.90", "Mo 1.60 -1.81 -2.67", "Mo -1.56 -1.83 -2.70", "S 3.09 -2.55 -0.91", "S -3.02 -2.60 -0.94", "Mo 0.02 0.84 -2.28", "Mo -3.12 0.91 -2.35", "Mo 3.16 0.93 -2.34"]}}, "lone_adatom": {"binding_against_the_free_atom_eV": {"r²SCAN+rVV10": 4.7, "PBEsol": 5.47, "rev-vdW-DF2": 5.15}, "in_r²SCAN+rVV10": {"each_atom's_nearest_in_the_slab_ang": ["Mo 2.52, Mo 2.53, S 2.56, S 2.57"], "heights_over_the_clean_slab's_highest_atom_but_H_ang": [0.12], "largest_move_of_a_slab_atom_but_H_ang": 0.17, "bader_charge_e": 0.55, "atoms'_Hirshfeld_moments_muB": [1.5], "moment_of_the_cell_muB": 2.0, "highest_filled_and_lowest_empty_level_on_the_mesh_from_the_vacuum_eV": [-4.74, -4.24]}}, "free_atom's_unpaired_electrons": {"r²SCAN+rVV10": 6.0, "PBEsol": 6.0, "rev-vdW-DF2": 6.0, "HSE06+D3(BJ)": 6.0}, "bulk_metal_cohesive_energy_eV": {"r²SCAN+rVV10": 8.35, "PBEsol": 9.14, "rev-vdW-DF2": 8.73}, "clean_slab_in_r²SCAN+rVV10": {"band_edges_from_the_vacuum_on_a_3x3_mesh_through_Gamma_eV": [-6.02, -4.85]}, "other_runs": "Those of the lone adatom, the clean slab and the other references are in this pair's record of two atoms, and each smaller cluster's in its own.", "notes_on_the_results": {"doubts": ["With 2 and 3 W a reacted structure lies lower in r²SCAN+rVV10, so the intact ones that the energies use are only metastable.", "The program questioned the state or energy of the flat cluster of 2 in HSE06+D3(BJ) (dispersion_reference_change, unconfirmed_state)."]}, "run_times": ["relaxations with a learned potential, and not DFT, 4 runs (50 atoms): 1 to 18 s each on one shared H100.", "search for a cluster's structures on the learned potential PET-MAD-S v1.6.0 (50 atoms): 179 s on 8 vCPUs (Intel Xeon).", "search for a cluster's structures on the learned potential PET-OMat-S v1.0.0 (50 atoms): 190 s on 8 vCPUs (Intel Xeon).", "r²SCAN+rVV10 points of a first look at a cluster, in the DFT code, 7 runs (50 atoms): 173 to 442 s each on 8 vCPUs (AMD EPYC, Intel Xeon).", "r²SCAN+rVV10 points of a first look at a cluster (first steps chosen on PET-MAD-S v1.6.0, corrected to them), in the DFT code, 3 runs (50 atoms): 174 to 199 s each on 8 vCPUs (AMD EPYC).", "r²SCAN+rVV10 points of a first look at a cluster (first steps chosen on PET-OMat-S v1.0.0, corrected to them), in the DFT code, 6 runs (50 atoms): 152 to 399 s each on 8 vCPUs (AMD EPYC, Intel Xeon).", "r²SCAN+rVV10 points that relax a cluster (first steps chosen on PET-OMat-S v1.0.0, corrected to them), in the DFT code, 4 runs (50 atoms): 49 to 184 s each on 8 vCPUs (AMD EPYC).", "r²SCAN+rVV10 points that relax a cluster, in the DFT code, 2 runs (50 atoms): 113 to 183 s each on 8 vCPUs (AMD EPYC).", "r²SCAN+rVV10 points that relax a cluster, with the search for lower states (first steps chosen on PET-OMat-S v1.0.0, corrected to them), in the DFT code, 2 runs (50 atoms): 394 to 515 s each on 16 vCPUs (AMD EPYC 9755).", "r²SCAN+rVV10 points that relax a cluster, with the search for lower states, in the DFT code, 2 runs (50 atoms): 442 to 443 s each on 16 vCPUs (Intel Xeon).", "PBEsol points that relax a cluster, with the search for lower states (first steps chosen on PET-OMat-S v1.0.0, corrected to them), in the DFT code (50 atoms): 158 s on 16 vCPUs (Intel Xeon).", "rev-vdW-DF2 points that relax a cluster, with the search for lower states (first steps chosen on PET-OMat-S v1.0.0, corrected to them), in the DFT code (50 atoms): 424 s on 16 vCPUs (Intel Xeon).", "r²SCAN+rVV10 single points of a cluster lifted off its slab, with the search for lower states, in the DFT code, 2 runs (3 atoms): 186 to 335 s each on 8 vCPUs (AMD EPYC 9755).", "PBEsol points that relax a cluster, with the search for lower states, in the DFT code (50 atoms): 200 s on 16 vCPUs (AMD EPYC).", "rev-vdW-DF2 points that relax a cluster, with the search for lower states, in the DFT code (50 atoms): 365 s on 16 vCPUs (AMD EPYC 9755)."]}